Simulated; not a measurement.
{"material": "P-4m2 AlGaAs₂(001) [zincblende (100)] on I4mm Pb₂ZrTiO₆(110) [perovskite (100)]", "family": "junctions of semiconductors and insulators", "design": {"substrate": "Pb2ZrTiO6", "film": "AlGaAs2", "fit": 1}, "method": "One abrupt interface between two stoichiometric slabs in vacuum, at 0 K, with the film strained to the substrate. Indices are on the axes of each space group's standard setting. Each crystal was relaxed beforehand in r²SCAN+rVV10 in VASP. The learned potential PET-MAD ranked its faces and endings, and with D3 chose the arrangement, and but for magnetic metals and some other magnets set the film's thinning and inner displacements and each slab's far face, which DFT holds as they are. r²SCAN+rVV10 in our DFT code (PAW, 480 eV, dipole correction) relaxed up to 6 Å on each side of the interface, and the same atoms of each slab alone, for up to three pairs of endings. The values are those of the pair with the highest work of separation less the cost of its two cuts, which is the potential's less what the bare slabs gain in DFT. A further search with PET-MAD and D3 then tried AlGaAs₂(001) with endings that keep alternate atoms of a plane, as on a chessboard. Its best pair of endings was relaxed in the same way, with its next if that was within 0.5 J/m², unless the potential put them over 1.5 J/m² behind the first search's best. They're ranked against single points of the first search's leading pair on that build, whose relaxed bare substrate they use where they share it. In that ranking the cuts' costs are from the bare slabs' DFT energies, with the potential's allowance for one face of a slab having relaxed more than the other. Any lead of under 0.4 J/m² then counts as a tie, as does one against a further pair that rests on the cost of a slab whose two faces are unlike. Band edges are those of the unstrained bulk crystals in HSE06, plus any spin–orbit shift, lined up by the atoms' potentials in each slab's middle, and followed to the interface along any field there. The spin–orbit shifts of Pb₂ZrTiO₆ are HSE06's own, on that build. They're how far the whole zone's edges move, against the mean potential, when the coupling is turned on. The spin–orbit shifts of AlGaAs₂ are from r²SCAN in VASP.", "check_against_measurements": {"summary": "The valence offsets were compared with published measurements on 103 pairs, whatever face was measured, and the conduction offsets on 40, many of them derived from measured gaps. They were 0.91 and 0.93 eV off (root mean square). Half of the valence offsets were within 0.38 eV, but 19 missed by over 1 eV, and the worst by 3.9 eV. Sorted afterwards, those with a face that is said to be made neutral by a partly filled plane, or with a warning of a field, did no better than predicting no change, and those with a gap of over 6 eV were about 1.2 eV off. The work and the dipole are unchecked. About a fifth of the library was added after this comparison: most of its magnets, ordered alloys and semimetals, every crystal of over 24 atoms, and those with Pr, Nd or a noble gas.", "properties": {"valence offset": {"bar": "missed, with a mean error in a change of 0.92 eV, against a bar of 0.35 and 1.76 for predicting no change", "least_change_taken_as_resolved": "0.95 eV"}, "conduction offset": {"bar": "missed, with a mean error in a change of 0.70 eV, against a bar of 0.35 and 1.42 for predicting no change", "least_change_taken_as_resolved": "0.95 eV"}}}, "known_limit": "Our DFT code often warns that a k-mesh, which is shifted off Γ, lacks the crystal's symmetry. For 107 bulk crystals with that warning, the HSE06 gaps were within 0.1 eV of VASP's. Its effect on the slabs is untested.", "warnings": ["Under this face, AlGaAs₂'s ordered cell has planes with unlike shares of Ga and Al, where a random alloy's are alike. So its bare levels and the values belong to this ordering and ending, and needn't be the alloy's.", "Pb₂ZrTiO₆ is a small ordered cell, which stands for a crystal whose mixed atoms are usually disordered. Its gap and band edges may differ from a random one's by a few tenths of an eV.", "AlGaAs₂ is a small ordered cell, which stands for a crystal whose mixed atoms are usually disordered. Its gap and band edges may differ from a random one's by a few tenths of an eV.", "Nothing tests how far the two crystals would react in time, or whether this interface could be grown. Other faces, endings or oxygen contents can give very different values."], "caution": "Some of these results are doubtful; see the notes after them.", "substrate": {"formula": "Pb2ZrTiO6", "space_group": "I4mm", "lattice_lengths_A": [5.683, 5.683, 8.287], "face": "(110)", "cells_in_the_ending": 1, "outer_planes_before_relaxing": "ZrTiO₄, Pb₂O₂ at 2.0 Å", "on_the_relaxed_bare_face": "each element's outermost atom lies at a depth of 0.0 Å for O, 0.1 Å for Zr, 0.2 Å for Ti and 1.7 Å for Pb", "hse06_gap_eV": 3.11, "r2scan_rvv10_gap_without_spin_orbit_coupling_eV": 2.58, "spin_orbit_coupling_included": true, "bare_ionisation_energy_eV": 5.79, "bare_electron_affinity_eV": 2.68}, "film": {"formula": "AlGaAs2", "space_group": "P-4m2", "lattice_lengths_A": [3.996, 3.996, 5.672], "face": "(001)", "cells_in_the_ending": 2, "outer_planes_before_relaxing": "Al, As₂ at 1.4 Å, Ga₂ at 2.8 Å", "on_the_relaxed_bare_face": "each element's outermost atom lies at a depth of 0.0 Å for Al, 0.0 Å for As and 1.5 Å for Ga", "note": "The lattice lengths are the unstrained crystal's, and the bare levels the strained film's.", "hse06_gap_eV": 1.75, "r2scan_rvv10_gap_without_spin_orbit_coupling_eV": 1.46, "spin_orbit_coupling_included": true, "bare_ionisation_energy_eV": 5.31, "bare_electron_affinity_eV": 3.56}, "fit": "2 cells of AlGaAs₂(001) on 1 of Pb₂ZrTiO₆(110), in 33.3 Å² and 82 atoms; the film is strained by +3.7% and +0.6% in the plane and −2.1% along its normal", "values": {"valence_offset_eV": 2.37, "conduction_offset_eV": 1.01, "work_of_separation_J_per_m2": 1.78, "shortest_distance_across_A": 1.83, "interface_dipole_eV": 1.89, "alignment": "staggered (type II), with the lower conduction edge in Pb₂ZrTiO₆ and the higher valence edge in AlGaAs₂"}, "standard_errors": {"work_of_separation_J_per_m2": 0.27, "valence_offset_eV": 0.39, "conduction_offset_eV": 0.39, "interface_dipole_eV": 0.41, "shortest_distance_across_A": 0.03}, "definitions": {"valence_offset_eV": "The film's valence edge less the substrate's.", "conduction_offset_eV": "The film's conduction edge less the substrate's.", "work_of_separation_J_per_m2": "The energy to part the interface into two relaxed slabs, with the film still strained.", "shortest_distance_across_A": "The shortest distance between an atom of the substrate and one of the film.", "interface_dipole_eV": "How far joining raises the film's levels against the substrate's, from where a common vacuum level puts them.", "standard_errors": "Rough allowances for tied endings, a field in a slab, charge in r²SCAN's bands or a semimetal's gap on the k-mesh. They aren't statistical, and leave out the method's own error."}, "search": ["the learned potential PET-MAD, with D3's dispersion, relaxed 32 placings of 2 pairs of endings in its first search and 48 more in its further one, and has a work of separation of 1.71 J/m² for the reported placing", "Pb₂ZrTiO₆ ends, before relaxing and in one cell of its face, in ZrTiO₄, Pb₂O₂ at 2.0 Å", "AlGaAs₂(001) is made neutral by a partly filled outer plane, and ends, before relaxing and in 2 cells of its face, in Al, As₂ at 1.4 Å, Ga₂ at 2.8 Å", "Pb₂ZrTiO₆'s indices are on its ordered cell's axes, and its (110) is the (100) face of its parent perovskite", "AlGaAs₂'s indices are on its ordered cell's axes, and its (001) is the (100) face of its parent zincblende"], "other_endings": ["in the same functional, on the earlier build, with AlGaAs₂ ending in Ga, As₂ at 1.4 Å, Al₂ at 2.8 Å, which ranks 0.29 J/m² behind: valence offset +1.60 eV, conduction offset +0.24 eV, dipole +1.08 eV and work of separation 1.24 J/m², with a bare ionisation energy of 5.29 eV for AlGaAs₂ and Ga–O nearest across (its joined cell's furthest atom, of Ga, moved 0.74 Å)", "in the same DFT with Pb₂ZrTiO₆ ending in Pb₂O₂, ZrTiO₄ at 2.1 Å, which ranks 0.50 J/m² behind: valence offset +1.92 eV, conduction offset +0.56 eV, dipole +1.65 eV and work of separation 1.28 J/m², with a bare ionisation energy of 5.57 eV for Pb₂ZrTiO₆ and Al–O nearest across (its joined cell's furthest atom, of Al, moved 0.54 Å; less sure, for a rearranged bare slab)", "in the same functional, on the earlier build, with Pb₂ZrTiO₆ ending in Pb₂O₂, ZrTiO₄ at 2.1 Å and AlGaAs₂ ending in Ga, As₂ at 1.4 Å, Al₂ at 2.8 Å, which ranks 0.65 J/m² behind: valence offset +1.80 eV, conduction offset +0.44 eV, dipole +1.50 eV and work of separation 0.87 J/m², with a bare ionisation energy of 5.60 eV for Pb₂ZrTiO₆, a bare ionisation energy of 5.29 eV for AlGaAs₂ and Ga–O nearest across (its joined cell's furthest atom, of Ga, moved 0.62 Å; less sure, for a rearranged bare slab)", "in the potential alone with AlGaAs₂ ending in As, Ga₂ at 1.4 Å, As₂ at 2.8 Å, from a further search, which ranks 1.44 J/m² behind there; it didn't go on to DFT"], "bonding": "shortest distance across 1.83 Å (Al–O, the film's atom first); contacts within 1.17 times their covalent radii and 0.7 Å of both atoms' shortest: Al–O 6.0 per nm² at 1.83 Å, As–Zr 3.0 per nm² at 2.72 Å, As–Ti 3.0 per nm² at 2.72 Å", "structure": {"cell_A": [[5.772, 0.0, 0.0], [-0.177, 5.769, 0.0], [0.0, 0.0, 53.76]], "symbols": "O Pb Pb O Zr Ti O O O O O Pb Pb O Zr Ti O O O O O Pb Pb O Zr Ti O O O O O Pb Pb O Zr Ti O O O O O Pb Pb O Zr Ti O O O O Al As As Ga Ga As As Al Al As As Ga Ga As As Al Al As As Ga Ga As As Al Al As As Ga Ga As As Al", "substrate_atoms": 50, "positions_from_the_learned_potential_A": [[4.8, 1.56, 6.77], [4.1, 3.86, 6.87], [1.29, 1.42, 6.8], [1.71, 3.7, 6.9], [4.5, 1.13, 8.76], [1.47, 4.09, 8.72], [3.43, 2.86, 8.82], [-0.03, 5.16, 8.66], [2.82, 5.53, 8.69], [0.63, 2.26, 8.86], [1.75, 3.92, 10.73], [1.43, 1.33, 10.88], [4.19, 4.09, 10.82], [4.72, 1.11, 10.85], [1.51, 4.14, 12.81], [4.49, 1.24, 12.81], [0.11, 5.5, 12.81], [3.18, 2.52, 12.81], [0.28, 2.45, 12.81], [3.16, 5.42, 12.81], [4.69, 1.05, 14.76], [4.25, 4.28, 14.82], [1.45, 1.39, 14.82], [1.72, 3.93, 14.88], [4.48, 1.25, 16.83], [1.52, 4.12, 16.83], [3.08, 2.61, 16.83], [0.2, 5.4, 16.83], [3.07, 5.33, 16.83], [0.36, 2.53, 16.83], [1.72, 3.93, 18.78], [1.45, 1.39, 18.84], [4.25, 4.28, 18.84], [4.69, 1.05, 18.89], [1.53, 4.12, 20.83], [4.48, 1.27, 20.84], [0.11, 5.48, 20.95], [3.2, 2.55, 20.78], [0.27, 2.45, 20.78], [3.15, 5.44, 20.91], [4.66, 1.25, 22.84], [4.36, 4.23, 22.73], [1.38, 1.35, 22.85], [1.71, 3.76, 22.9], [4.4, 1.1, 24.91], [1.52, 4.27, 24.73], [2.67, 1.98, 25.31], [0.3, 5.55, 24.65], [3.19, 5.15, 24.55], [0.2, 2.69, 24.95], [3.55, 5.35, 46.84], [5.22, 3.76, 46.99], [2.08, 1.21, 46.99], [3.65, 2.48, 45.5], [0.68, 5.37, 45.51], [2.17, 3.93, 44.09], [5.14, 1.03, 44.09], [3.57, 5.37, 42.69], [0.77, 2.48, 42.69], [5.05, 3.93, 41.33], [2.26, 1.04, 41.33], [3.66, 2.48, 39.92], [0.68, 5.36, 39.92], [2.17, 3.92, 38.54], [5.14, 1.04, 38.54], [3.57, 5.37, 37.14], [0.77, 2.48, 37.14], [5.05, 3.93, 35.78], [2.26, 1.04, 35.78], [3.66, 2.48, 34.36], [0.68, 5.36, 34.36], [2.17, 3.92, 32.99], [5.14, 1.04, 32.99], [3.54, 5.4, 31.58], [0.78, 2.47, 31.58], [5.02, 3.9, 30.3], [2.27, 1.07, 30.2], [3.71, 2.53, 28.74], [0.7, 5.27, 28.9], [2.2, 4.09, 27.41], [5.17, 0.89, 27.52], [1.19, 2.13, 26.38]], "relaxed_positions_A": [[4.8, 1.56, 6.77], [4.1, 3.86, 6.87], [1.29, 1.42, 6.8], [1.71, 3.7, 6.9], [4.5, 1.13, 8.76], [1.47, 4.09, 8.72], [3.43, 2.86, 8.82], [-0.03, 5.16, 8.66], [2.82, 5.53, 8.69], [0.63, 2.26, 8.86], [1.75, 3.92, 10.73], [1.43, 1.33, 10.88], [4.19, 4.09, 10.82], [4.72, 1.11, 10.85], [1.51, 4.14, 12.81], [4.49, 1.24, 12.81], [0.11, 5.5, 12.81], [3.18, 2.52, 12.81], [0.28, 2.45, 12.81], [3.16, 5.42, 12.81], [4.69, 1.05, 14.76], [4.25, 4.28, 14.82], [1.45, 1.39, 14.82], [1.72, 3.93, 14.88], [4.48, 1.25, 16.83], [1.52, 4.12, 16.83], [3.08, 2.61, 16.83], [0.2, 5.4, 16.83], [3.07, 5.33, 16.83], [0.36, 2.53, 16.83], [1.72, 3.93, 18.78], [1.45, 1.39, 18.84], [4.25, 4.28, 18.84], [4.69, 1.05, 18.89], [1.52, 4.12, 20.84], [4.49, 1.27, 20.85], [0.11, 5.49, 20.92], [3.19, 2.54, 20.78], [0.27, 2.46, 20.76], [3.16, 5.43, 20.89], [4.67, 1.23, 22.82], [4.34, 4.23, 22.74], [1.41, 1.36, 22.86], [1.73, 3.78, 22.9], [4.4, 1.12, 24.91], [1.52, 4.28, 24.76], [2.65, 2.0, 25.27], [0.31, 5.57, 24.68], [3.18, 5.18, 24.54], [0.18, 2.7, 24.92], [3.54, 5.35, 46.86], [5.21, 3.75, 47.01], [2.07, 1.21, 47.01], [3.64, 2.47, 45.52], [0.66, 5.37, 45.52], [2.16, 3.93, 44.11], [5.12, 1.03, 44.1], [3.55, 5.37, 42.71], [0.76, 2.48, 42.71], [5.04, 3.92, 41.35], [2.24, 1.04, 41.35], [3.64, 2.48, 39.93], [0.67, 5.36, 39.93], [2.16, 3.92, 38.56], [5.13, 1.04, 38.56], [3.55, 5.37, 37.15], [0.76, 2.48, 37.15], [5.04, 3.92, 35.79], [2.24, 1.04, 35.79], [3.64, 2.48, 34.38], [0.67, 5.36, 34.38], [2.16, 3.92, 33.0], [5.13, 1.04, 33.0], [3.54, 5.39, 31.6], [0.77, 2.46, 31.59], [5.01, 3.9, 30.29], [2.26, 1.06, 30.2], [3.69, 2.53, 28.74], [0.68, 5.28, 28.9], [2.18, 4.08, 27.4], [5.15, 0.9, 27.51], [1.18, 2.11, 26.34]], "largest_force_eV_per_A": 0.013}, "notes_on_the_results": {"warnings": ["AlGaAs₂'s bare levels, and so the dipole, are those of its partly filled plane, and may be far from a real surface's. So may the line-up, where the crystals hardly bond.", "The crystals have begun to react or mix, and the values include that. These atoms have lost at least half of their shortest bonds to their own crystal, and are bonded to the other: 1 O of Pb₂ZrTiO₆ (from Ti to Al).", "Alone, the slab of AlGaAs₂ has rearranged, moving an atom of Al by 1.3 Å. Its bare levels are that slab's, and the work is measured against it.", "Another arrangement ties with the reported one, so its values could have come first.", "The comparison with measurements was made on an earlier build than this pair's runs, and wasn't repeated on theirs.", "The comparison with measurements had no search of the whole zone, and took every spin–orbit shift from r²SCAN, so it doesn't test how the edges of Pb₂ZrTiO₆ are found here."]}, "run_times": ["structure search with the learned potential PET-MAD and D3 (82 atoms): 223 s on 16 vCPUs (AMD EPYC).", "r²SCAN+rVV10 potentials and edges of a bulk crystal in our DFT code, 2 runs (4 to 10 atoms): 7 s each on 16 vCPUs (AMD EPYC, Intel Xeon).", "HSE06 band edges of a bulk crystal in our DFT code, 2 runs (4 to 10 atoms): 9 to 39 s each on 16 vCPUs (AMD EPYC, Intel Xeon).", "r²SCAN+rVV10 relaxation of a slab in our DFT code, 5 runs (32 to 82 atoms): 39 to 304 s each on 16 vCPUs (AMD EPYC, Intel Xeon).", "r²SCAN+rVV10 single point of a slab in our DFT code, 5 runs (32 to 82 atoms): 14 to 163 s each on 16 vCPUs (AMD EPYC, Intel Xeon).", "structure search with the learned potential PET-MAD and D3 (82 atoms): 331 s on 16 vCPUs (AMD EPYC).", "r²SCAN+rVV10 single point of a slab in our DFT code, 7 runs (32 to 82 atoms): 29 to 163 s each on 8 vCPUs (AMD EPYC, Intel Xeon).", "potentials and band edges of a bulk crystal in our DFT code, in r²SCAN+rVV10, 2 runs (4 to 10 atoms): 7 to 8 s each on 16 vCPUs (Intel Xeon).", "r²SCAN+rVV10 relaxation of a slab in our DFT code, 3 runs (50 to 82 atoms): 131 to 384 s each on 16 vCPUs (AMD EPYC, Intel Xeon).", "r²SCAN+rVV10 relaxation of a slab in our DFT code (32 atoms): 95 s on 8 vCPUs (Intel Xeon).", "energies of bare slabs, with their faces cut and relaxed, in the learned potential PET-MAD with D3, 2 runs (32 to 50 atoms): 30 to 54 s each on 4 vCPUs (Intel Xeon).", "HSE06 band edges of Pb₂ZrTiO₆, at listed points and over the zone, in our DFT code (10 atoms): 21 s on 16 vCPUs (AMD EPYC).", "HSE06 band edges of Pb₂ZrTiO₆ over the zone, without and with spin–orbit coupling, each started from r²SCAN, in our DFT code (10 atoms): 351 s on 16 vCPUs (Intel Xeon).", "HSE06 band edges of AlGaAs₂, at listed points and over the zone, in our DFT code (4 atoms): 11 s on 16 vCPUs (AMD EPYC)."]}